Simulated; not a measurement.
{"series": "Adsorption of the methylchlorosilanes on hydroxylated monoclinic HfO₂(-111), with 2.3 terminal OH, 2.3 bridging OH and 2.3 H₂O per nm²", "what_changes": "the number of Cl", "about": "These values are gathered from the members' own records, and the series may have further members that aren't given here. A pair of members is compared in the methods that have both. The methods disagree on it if two put it in opposite orders, each by more than any stated margin, and it's otherwise too close to tell if one is within that margin. Signs are counted likewise. A percentage is null where the mean size is within the margin. Agreement between methods doesn't show that they're right.", "quantities": [{"quantity": "adsorption energy, in eV", "methods_and_checks": ["Plane-wave PAW DFT, with one adsorbate in a periodic slab's cell. A learned potential proposed the poses, r²SCAN+rVV10 relaxed the best, and the other functionals took its lowest structure, which they relaxed again on metals and left as it was elsewhere, so another form may be lower in them. Each value is for the lowest structure found in which the adsorbate stays whole, counted from the clean slab and the free adsorbate, and is negative for binding. A member that reacted in every start, or in effect in its lowest structure, is missing. Reactions weren't searched for and no barrier was calculated, so a member with no remark on a lower product may be only metastable too. Members can also differ in their cell, as each one's coverage shows, and unlike surfaces in their slab's thickness and in how fully they're ended."], "members": [{"member": "SiMe4", "note": "0.8 per nm²; C partly bonded to the surface's Hf at 3.07 Å; its class is unchecked against measurements", "r²SCAN+rVV10": -0.55, "rev-vdW-DF2": -0.41, "RPBE-D3": -0.5, "HSE06-D3": -0.63, "ωB97M-V": -0.57}, {"member": "SiMe3Cl", "note": "0.8 per nm²; Cl bonded to the surface's Hf at 3.06 Å, hydrogen-bonded; its class is unchecked against measurements", "r²SCAN+rVV10": -0.68, "rev-vdW-DF2": -0.55, "RPBE-D3": -0.56, "HSE06-D3": -0.77, "ωB97M-V": -0.7}, {"member": "SiCl4", "note": "0.8 per nm²; Cl bonded to the surface's Hf at 2.62 Å, hydrogen-bonded, with 1 O–H bond of the slab opened; the search also met a lower product of a reaction, at -2.53 eV in r²SCAN+rVV10; its class is unchecked against measurements", "r²SCAN+rVV10": -1.47, "rev-vdW-DF2": -1.04, "RPBE-D3": -0.71, "HSE06-D3": -1.62, "ωB97M-V": -1.6}], "agreement": {"margin": 0.05, "all methods": {"on_each_member's_sign": {"agree": 3, "disagree": 0}, "on_each_pair's_order": {"agree": 3, "disagree": 0}}, "rev-vdW-DF2 against r²SCAN+rVV10": {"on_each_member's_sign": {"agree": 3, "disagree": 0}, "on_each_pair's_order": {"agree": 3, "disagree": 0}, "mean_difference": 0.233, "mean_absolute_difference_as_percent_of_the_mean_size": 25.9, "mean_absolute_difference_in_changes_between_members_as_percent_of_their_mean_size": 32.6}, "RPBE-D3 against r²SCAN+rVV10": {"on_each_member's_sign": {"agree": 3, "disagree": 0}, "on_each_pair's_order": {"agree": 3, "disagree": 0}, "mean_difference": 0.31, "mean_absolute_difference_as_percent_of_the_mean_size": 34.4, "mean_absolute_difference_in_changes_between_members_as_percent_of_their_mean_size": 77.2}, "HSE06-D3 against r²SCAN+rVV10": {"on_each_member's_sign": {"agree": 3, "disagree": 0}, "on_each_pair's_order": {"agree": 3, "disagree": 0}, "mean_difference": -0.107, "mean_absolute_difference_as_percent_of_the_mean_size": 11.9, "mean_absolute_difference_in_changes_between_members_as_percent_of_their_mean_size": 7.6}, "ωB97M-V against r²SCAN+rVV10": {"on_each_member's_sign": {"agree": 3, "disagree": 0}, "on_each_pair's_order": {"agree": 3, "disagree": 0}, "mean_difference": -0.0567, "mean_absolute_difference_as_percent_of_the_mean_size": 6.3, "mean_absolute_difference_in_changes_between_members_as_percent_of_their_mean_size": 12.0}}}]}